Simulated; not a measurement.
{"formula": "RbRe2O2F9", "space_group": "P2/c", "property": "effective masses", "method": {"name": "r²SCAN+rVV10 without spin–orbit coupling or phonons, as the bare bands' conductivity masses, averaged over each edge's carriers at 300 K", "program": "The DFT code and BoltzTraP2 26.3.1"}, "notes": ["The layers lie in the ab plane.", "A carrier's mass is the harmonic mean over directions.", "The distance to the next band is the least at one k-point, among the states within 0.1 eV of the edge.", "The masses are averaged over magnetic domains.", "A density-of-states mass is that of one band with both spins which would hold as many carriers.", "Spin–orbit coupling on its heavy atoms can change the masses markedly.", "The moments are held in their order, which a real crystal may have lost at 300 K. Another order, even of nearly the same energy, can halve or double a heavy mass.", "Values are capped at 50 mₑ. A heavier mass is only rough, and the interpolation's noise can make it far too light.", "Coordinates of k are in the reciprocal axes of the conventional cell.", "The remaining notes are on the crystal's structure and ground state.", "Without a U, the gap in r²SCAN+rVV10 of a compound with moments on an open d shell can be several times too narrow.", "With spin–orbit coupling a gap in r²SCAN+rVV10 is usually too narrow, so it needn't be nearer the real one than the gap without.", "The magnetic orders were compared without spin–orbit coupling, which is strong on Re, and can change which is lowest.", "r²SCAN+rVV10 can choose the wrong magnetic order, or give one to a crystal that really has none."], "caution": "Some of these results are doubtful; see the notes after them.", "structure": {"cell": {"a": 5.69, "b": 5.08, "c": 14.505, "beta": 106.96}, "sites": [["Rb", "2e", 0, 0.1691, 0.25], ["Re", "4g", 0.3558, 0.2553, 0.6058], ["O", "4g", 0.2414, 0.3802, 0.4965], ["F", "2f", 0.5, 0.8975, 0.25], ["F", "4g", 0.1147, 0.3634, 0.6633], ["F", "4g", 0.2009, 0.0754, 0.0908], ["F", "4g", 0.3597, 0.0875, 0.9051], ["F", "4g", 0.4427, 0.4634, 0.3353]], "relaxed_in": "r²SCAN+rVV10", "starting_structure": "a guess, made by putting other elements into another crystal's structure, and relaxing or resizing it with learned potentials"}, "values": {"electron_mass_mₑ": 33, "electron_masses_by_direction_mₑ": {"along b": 20, "at 3° from a": 30, "at 3° from the normal to the ab plane": "over 50"}, "electron_mass_within_layers_mₑ": 24, "electron_density_of_states_mass_mₑ": 13, "effective_density_of_conduction_states_at_300_K_per_cm3": 1.2e+21, "conduction_bottom_at": "near k = (0.15, 0.5, −0.06)", "distance_to_the_next_conduction_band_of_its_spin_eV": 0.0, "distance_to_the_conduction_bottom_of_the_other_spin_eV": 0.02, "hole_mass_mₑ": 24, "hole_masses_by_direction_mₑ": {"along a": 8.1, "along b": "over 50", "normal to the ab plane": "over 50"}, "hole_mass_within_layers_mₑ": 16, "hole_density_of_states_mass_mₑ": 14, "effective_density_of_valence_states_at_300_K_per_cm3": 1.3e+21, "valence_top_at": "zone-boundary point k = (0.5, 0, 0)", "distance_to_the_next_valence_band_of_its_spin_eV": 0.02, "distance_to_the_valence_top_of_the_other_spin_eV": 0.02}, "ground_state": {"method": "r²SCAN+rVV10", "program": "dft", "energy_above_hull_meV_per_atom": 0, "magnetic_order": "ferrimagnetic", "kind_of_order_is_decided_in_this_method": false}, "notes_on_the_results": {"notes": ["Electrons, whose edge lies at a point near k = (0.15, 0.5, −0.06): 20.1 mₑ along b, 30.0 at 3° from a and 140 at 3° from the normal to the ab plane, with a harmonic mean of 33.2. Within the layers the mass runs from 20.1 mₑ along b to 30.1 along a, with a harmonic mean of 24.1. Their density-of-states mass, that of one band with both spins which would hold as many carriers as all their valleys do, is 13.4 mₑ. At the edge's own wavevector, the next band of its spin lies 0.05 eV higher. Among the states within 0.1 eV of the edge, that vertical distance falls to zero. The other spin's edge lies about 0.02 eV higher.", "Holes, whose edge lies at the zone-boundary point k = (0.5, 0, 0): 8.14 mₑ along a, 250 along b and 48000 normal to the ab plane, with a harmonic mean of 23.7. Within the layers the mass runs from 8.14 mₑ along a to 250 along b, with a harmonic mean of 15.8, or 14.0 with the heavier counted as 50. Their density-of-states mass, that of one band with both spins which would hold as many carriers as all their valleys do, is 13.9 mₑ. At the edge's own wavevector, the next band of its spin lies 0.03 eV lower. Among the states within 0.1 eV of the edge, that vertical distance falls to about 0.02 eV. The other spin's edge lies about 0.02 eV lower.", "HSE06 puts the conduction bottom at zone-boundary point k = (0, 0.5, 0.5), so the electrons' masses may differ from these.", "The gap of these bands, 1.65 eV, is well under HSE06's, 3.13, so their edges may be other states than the real ones, or have other shapes.", "The remaining notes are on the crystal's structure and ground state.", "The magnetic order is undecided, since the lowest states are too close to rank with confidence.", "The gap depends on the order: in r²SCAN+rVV10 and on the same k-points, another state, with opposed spins and no net moment, has a gap that is 0.05 eV wider."], "on_the_method": {"known_error": "We have no test on magnets or on bands as narrow as its electrons' and holes', whose masses depend strongly on the functional, and whose real carriers often hop as small polarons."}}, "run_times": {"this_property": ["r²SCAN+rVV10 single point with band energies, 5 runs (28 atoms, 96 k-points, spin-polarised): from 83 s (bands at 1 k-point) to 6.5 min (bands at 320 k-points) on 16 vCPUs (Intel Xeon), summing to 19 min.", "BoltzTraP2, band interpolation and Boltzmann transport (28 atoms, 18 bands, 119 irreducible k-points): 6 s on 4 vCPUs (AMD EPYC).", "Together these used 5.0 vCPU-hours."]}}